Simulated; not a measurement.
{"material": "P6₃mc AlN(10-10) on Pmc2₁ AlGaN₂(010) [wurtzite (10-10)]", "family": "junctions of semiconductors and insulators", "design": {"substrate": "AlGaN2", "film": "AlN", "fit": 1}, "method": "One abrupt interface between two stoichiometric slabs in vacuum, at 0 K, with the film strained to the substrate. Indices are on the axes of each space group's standard setting. Each crystal was relaxed beforehand in r²SCAN+rVV10 in VASP. The learned potential PET-MAD ranked its faces and endings, and with D3 chose the arrangement, and but for magnetic metals and some other magnets set the film's thinning and inner displacements and each slab's far face, which DFT holds as they are. r²SCAN+rVV10 in our DFT code (PAW, 480 eV, dipole correction) relaxed up to 6 Å on each side of the interface, and the same atoms of each slab alone, for up to three pairs of endings. The values are those of the pair with the highest work of separation less the cost of its two cuts, which is the potential's less what the bare slabs gain in DFT. Band edges are those of the unstrained bulk crystals in HSE06, plus any spin–orbit shift from r²SCAN in VASP, lined up by the atoms' potentials in each slab's middle, and followed to the interface along any field there.", "check_against_measurements": {"summary": "The valence offsets were compared with published measurements on 103 pairs, whatever face was measured, and the conduction offsets on 40, many of them derived from measured gaps. They were 0.91 and 0.93 eV off (root mean square). Half of the valence offsets were within 0.38 eV, but 19 missed by over 1 eV, and the worst by 3.9 eV. Sorted afterwards, those with a face that is said to be made neutral by a partly filled plane, or with a warning of a field, did no better than predicting no change, and those with a gap of over 6 eV were about 1.2 eV off. The work and the dipole are unchecked. About a fifth of the library was added after this comparison: most of its magnets, ordered alloys and semimetals, every crystal of over 24 atoms, and those with Pr, Nd or a noble gas.", "properties": {"valence offset": {"bar": "missed, with a mean error in a change of 0.92 eV, against a bar of 0.35 and 1.76 for predicting no change", "least_change_taken_as_resolved": "0.95 eV"}, "conduction offset": {"bar": "missed, with a mean error in a change of 0.70 eV, against a bar of 0.35 and 1.42 for predicting no change", "least_change_taken_as_resolved": "0.95 eV"}}}, "warnings": ["Under this face, AlGaN₂'s ordered cell has planes with unlike shares of Ga and Al, where a random alloy's are alike. So its bare levels and the values belong to this ordering and ending, and needn't be the alloy's.", "AlGaN₂ is a small ordered cell, which stands for a crystal whose mixed atoms are usually disordered. Its gap and band edges may differ from a random one's by a few tenths of an eV.", "Nothing tests how far the two crystals would react in time, or whether this interface could be grown. Other faces, endings or oxygen contents can give very different values."], "substrate": {"formula": "AlGaN2", "space_group": "Pmc2_1", "lattice_lengths_A": [3.141, 5.435, 5.088], "face": "(010)", "cells_in_the_ending": 1, "outer_planes_before_relaxing": "GaN, AlN at 0.9 Å, AlN at 2.7 Å", "on_the_relaxed_bare_face": "each element's outermost atom lies at a depth of 0.0 Å for N, 0.2 Å for Ga and 0.8 Å for Al", "hse06_gap_eV": 4.39, "r2scan_rvv10_gap_without_spin_orbit_coupling_eV": 3.55, "spin_orbit_coupling_included": true, "bare_ionisation_energy_eV": 6.84, "bare_electron_affinity_eV": 2.45}, "film": {"formula": "AlN", "space_group": "P6_3mc", "lattice_lengths_A": [3.102, 3.102, 4.972], "face": "(10-10)", "cells_in_the_ending": 1, "outer_planes_before_relaxing": "AlN, AlN at 0.9 Å, AlN at 2.7 Å", "on_the_relaxed_bare_face": "each element's outermost atom lies at a depth of 0.0 Å for N and 0.2 Å for Al", "note": "The lattice lengths are the unstrained crystal's, and the bare levels the strained film's.", "hse06_gap_eV": 5.64, "r2scan_rvv10_gap_without_spin_orbit_coupling_eV": 4.88, "spin_orbit_coupling_included": false, "bare_ionisation_energy_eV": 6.9, "bare_electron_affinity_eV": 1.26}, "fit": "1 cell of AlN(10-10) on 1 of AlGaN₂(010), with [1-210] along [100], in 16.0 Å² and 60 atoms; the film is strained by +2.3% and +1.3% in the plane and −0.9% along its normal", "values": {"valence_offset_eV": -0.45, "conduction_offset_eV": 0.81, "work_of_separation_J_per_m2": 4.61, "shortest_distance_across_A": 1.89, "interface_dipole_eV": -0.39, "alignment": "straddling (type I), with the lower conduction edge in AlGaN₂ and the higher valence edge in AlGaN₂"}, "standard_errors": {}, "definitions": {"valence_offset_eV": "The film's valence edge less the substrate's.", "conduction_offset_eV": "The film's conduction edge less the substrate's.", "work_of_separation_J_per_m2": "The energy to part the interface into two relaxed slabs, with the film still strained.", "shortest_distance_across_A": "The shortest distance between an atom of the substrate and one of the film.", "interface_dipole_eV": "How far joining raises the film's levels against the substrate's, from where a common vacuum level puts them."}, "search": ["the learned potential PET-MAD, with D3's dispersion, relaxed 32 placings, and has a work of separation of 4.63 J/m² for this one", "AlGaN₂ ends, before relaxing and in one cell of its face, in GaN, AlN at 0.9 Å, AlN at 2.7 Å", "AlN ends, before relaxing and in one cell of its face, in AlN, AlN at 0.9 Å, AlN at 2.7 Å", "AlGaN₂'s indices are on its ordered cell's axes, and its (010) is the (10-10) face of its parent wurtzite"], "other_endings": [], "bonding": "shortest distance across 1.89 Å (Al–N, the film's atom first); contacts within 1.17 times their covalent radii and 0.7 Å of both atoms' shortest: Al–N 6.3 per nm² at 1.89 Å, N–Ga 6.3 per nm² at 1.95 Å", "structure": {"cell_A": [[3.141, 0.0, 0.0], [0.0, 5.088, 0.0], [0.0, 0.0, 51.84]], "symbols": "Ga N Al N N Al N Ga Ga N Al N N Al N Ga Ga N Al N N Al N Ga Ga N Al N N Al N Ga Al N Al N Al N Al N Al N Al N Al N Al N Al N Al N Al N Al N Al N Al N", "substrate_atoms": 32, "positions_from_the_learned_potential_A": [[3.14, 0.17, 6.94], [0.0, 1.96, 6.73], [1.57, 2.53, 7.49], [1.57, 4.42, 7.6], [1.57, 1.89, 9.33], [1.57, 0.01, 9.42], [3.14, 4.5, 10.24], [3.14, 2.53, 10.26], [0.0, 0.0, 12.1], [0.0, 1.96, 12.13], [1.57, 2.54, 13.0], [1.57, 4.43, 13.04], [1.57, 1.89, 14.77], [1.57, 0.0, 14.8], [0.0, 4.51, 15.68], [0.0, 2.55, 15.71], [0.0, 0.0, 17.54], [0.0, 1.96, 17.57], [1.57, 2.54, 18.44], [1.57, 4.43, 18.48], [1.57, 1.89, 20.2], [1.57, 0.0, 20.24], [0.0, 4.51, 21.11], [0.0, 2.55, 21.14], [3.14, 0.0, 22.97], [0.0, 1.96, 22.99], [1.57, 2.55, 23.86], [1.57, 4.44, 23.9], [1.57, 1.89, 25.62], [1.57, 5.09, 25.67], [3.14, 4.51, 26.56], [3.14, 2.54, 26.56], [1.57, 2.66, 44.94], [1.57, 4.42, 45.11], [0.0, 5.04, 44.39], [0.0, 1.88, 44.35], [0.0, 2.55, 42.49], [0.0, 4.45, 42.52], [1.57, 5.06, 41.66], [1.57, 1.9, 41.67], [1.57, 2.53, 39.88], [1.57, 4.46, 39.87], [0.0, 5.08, 38.99], [0.0, 1.91, 39.0], [0.0, 2.53, 37.21], [0.0, 4.46, 37.21], [1.57, 5.08, 36.33], [1.57, 1.91, 36.34], [1.57, 2.53, 34.55], [1.57, 4.46, 34.54], [0.0, 5.08, 33.67], [0.0, 1.91, 33.68], [0.0, 2.54, 31.89], [0.0, 4.46, 31.88], [1.57, 5.08, 31.01], [1.57, 1.91, 31.03], [1.57, 2.54, 29.25], [1.57, 4.46, 29.23], [3.14, 5.08, 28.36], [0.0, 1.91, 28.4]], "relaxed_positions_A": [[3.14, 0.17, 6.94], [0.0, 1.96, 6.73], [1.57, 2.53, 7.49], [1.57, 4.42, 7.6], [1.57, 1.89, 9.33], [1.57, 0.01, 9.42], [3.14, 4.5, 10.24], [3.14, 2.53, 10.26], [0.0, 0.0, 12.1], [0.0, 1.96, 12.13], [1.57, 2.54, 13.0], [1.57, 4.43, 13.04], [1.57, 1.89, 14.77], [1.57, 0.0, 14.8], [0.0, 4.51, 15.68], [0.0, 2.55, 15.71], [0.0, 0.0, 17.54], [0.0, 1.96, 17.57], [1.57, 2.54, 18.44], [1.57, 4.43, 18.48], [1.57, 1.89, 20.2], [1.57, 0.0, 20.24], [0.0, 4.51, 21.11], [0.0, 2.55, 21.14], [3.14, 0.0, 22.97], [0.0, 1.96, 22.99], [1.57, 2.55, 23.86], [1.57, 4.44, 23.9], [1.57, 1.89, 25.62], [1.57, 5.09, 25.67], [3.14, 4.51, 26.56], [3.14, 2.54, 26.56], [1.57, 2.66, 44.94], [1.57, 4.42, 45.11], [0.0, 5.04, 44.39], [0.0, 1.88, 44.35], [0.0, 2.55, 42.49], [0.0, 4.45, 42.52], [1.57, 5.06, 41.66], [1.57, 1.9, 41.67], [1.57, 2.53, 39.88], [1.57, 4.46, 39.87], [0.0, 5.08, 38.99], [0.0, 1.91, 39.0], [0.0, 2.53, 37.21], [0.0, 4.46, 37.21], [1.57, 5.08, 36.33], [1.57, 1.91, 36.34], [1.57, 2.53, 34.55], [1.57, 4.46, 34.54], [0.0, 5.08, 33.67], [0.0, 1.91, 33.68], [0.0, 2.54, 31.89], [0.0, 4.46, 31.88], [1.57, 5.08, 31.01], [1.57, 1.91, 31.03], [1.57, 2.54, 29.25], [1.57, 4.46, 29.23], [3.14, 5.08, 28.36], [0.0, 1.91, 28.4]], "largest_force_eV_per_A": 0.069}, "run_times": ["structure search with the learned potential PET-MAD and D3 (60 atoms): 154 s on 16 vCPUs (AMD EPYC).", "r²SCAN+rVV10 potentials and edges of a bulk crystal in our DFT code, 2 runs (4 to 8 atoms): 4 to 5 s each on 16 vCPUs (AMD EPYC).", "HSE06 band edges of a bulk crystal in our DFT code, 2 runs (4 to 8 atoms): 7 to 8 s each on 16 vCPUs (AMD EPYC, Intel Xeon).", "r²SCAN+rVV10 relaxation of a slab in our DFT code, 3 runs (28 to 60 atoms): 29 to 41 s each on 16 vCPUs (AMD EPYC).", "r²SCAN+rVV10 single point of a slab in our DFT code, 3 runs (28 to 60 atoms): 13 to 34 s each on 16 vCPUs (AMD EPYC)."]}